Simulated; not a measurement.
{"series": "Adsorption of TiCl4 on fluorinated crystalline oxides, beyond DFT", "what_changes": "the oxide", "about": "These values are gathered from the members' own records, and the series may have further members that aren't given here. A pair of members is compared in the methods that have both. The methods disagree on it if two put it in opposite orders, each by more than any stated margin, and it's otherwise too close to tell if one is within that margin. Signs are counted likewise. A percentage is null where the mean size is within the margin. Agreement between methods doesn't show that they're right.", "quantities": [{"quantity": "adsorption energy, in eV", "methods_and_checks": ["Plane-wave PAW DFT, with one adsorbate in a periodic slab's cell. A learned potential proposed the poses, r²SCAN+rVV10 relaxed the best, and the other functionals took its lowest structure, which they relaxed again on metals and left as it was elsewhere, so another form may be lower in them. Each value is for the lowest structure found in which the adsorbate stays whole, counted from the clean slab and the free adsorbate, and is negative for binding. A member that reacted in every start, or in effect in its lowest structure, is missing. Reactions weren't searched for and no barrier was calculated, so a member with no remark on a lower product may be only metastable too. Members can also differ in their cell, as each one's coverage shows, and unlike surfaces in their slab's thickness and in how fully they're ended. The methods beyond DFT are single points on r²SCAN+rVV10's structures. The RPA takes the whole slab and PBEsol's orbitals, and rSE adds renormalised single excitations. A CCSD(T)-corrected value is RPA+rSE's on the slab, or failing that r²SCAN+rVV10's, plus CCSD(T)'s difference from it on a capped cluster."], "members": [{"member": "fluorinated α-Al₂O₃(0001), with 15.3 bridging F per nm²", "note": "0.7 per nm²; no bond to the surface; in r²SCAN+rVV10 its class is unchecked against measurements; in RPA+rSE its class is unchecked against measurements", "RPA+rSE": -0.3, "RPA": -0.24, "r²SCAN+rVV10": -0.34, "rev-vdW-DF2": -0.29, "RPBE-D3": -0.37, "HSE06-D3": -0.51, "ωB97M-V": -0.37}, {"member": "fluorinated anatase TiO₂(101), with 5.2 terminal F and 5.2 bridging F per nm²", "note": "0.9 per nm²; no bond to the surface; in r²SCAN+rVV10 its class is unchecked against measurements; in RPA+rSE its class is unchecked against measurements", "RPA+rSE": -0.42, "RPA": -0.33, "r²SCAN+rVV10": -0.39, "rev-vdW-DF2": -0.29, "RPBE-D3": -0.39, "HSE06-D3": -0.55, "ωB97M-V": -0.4}, {"member": "fluorinated wurtzite ZnO(10-10), with 11.9 F per nm²", "note": "0.7 per nm²; Ti bonded to the surface's O at 1.91 Å, with 1 Ti–Cl bond much stretched, with 1 Zn–O and 2 Zn–F bonds of the slab opened; counted from a metastable form of the clean slab; the search also met a lower product of a reaction, at -2.28 eV in r²SCAN+rVV10; in r²SCAN+rVV10 its class is unchecked against measurements; its own record has a doubt; in RPA+rSE its class is unchecked against measurements", "RPA+rSE": -2.14, "RPA": -1.18, "r²SCAN+rVV10": -1.93, "rev-vdW-DF2": -1.03, "RPBE-D3": -0.45, "HSE06-D3": -1.63, "ωB97M-V": -1.83}, {"member": "fluorinated β-Ga₂O₃(010), with 2.9 terminal F and 8.7 bridging F per nm²", "note": "0.7 per nm²; Ti bonded to the surface's F at 2.00 Å; counted from a metastable form of the clean slab; in r²SCAN+rVV10 its class is unchecked against measurements; in RPA+rSE its class is unchecked against measurements", "RPA+rSE": -1.55, "RPA": -1.19, "r²SCAN+rVV10": -1.5, "rev-vdW-DF2": -1.15, "RPBE-D3": -0.86, "HSE06-D3": -1.47, "ωB97M-V": -1.44}, {"member": "fluorinated bixbyite Y₂O₃(111), with 3.1 bridging F per nm²", "note": "0.5 per nm²; Ti bonded to the surface's O at 1.78 Å, with 2 Ti–Cl bonds much stretched, with 2 Y–O bonds of the slab opened; in r²SCAN+rVV10 its class is unchecked against measurements; its own record has a doubt; in RPA+rSE its class is unchecked against measurements", "RPA+rSE": -2.88, "RPA": -2.58, "r²SCAN+rVV10": -2.84, "rev-vdW-DF2": -2.26, "RPBE-D3": -1.9, "HSE06-D3": -3.08, "ωB97M-V": -2.96}, {"member": "fluorinated monoclinic ZrO₂(-111), with 18.0 F per nm²", "note": "0.8 per nm²; Cl bonded to the surface's Zr at 2.48 Å, with 1 Ti–Cl bond much stretched, with 3 Zr–F bonds of the slab opened; counted from a metastable form of the clean slab; in r²SCAN+rVV10 its class is unchecked against measurements; its own record has a doubt; in RPA+rSE its class is unchecked against measurements", "RPA+rSE": -1.16, "RPA": -0.92, "r²SCAN+rVV10": -0.97, "rev-vdW-DF2": -0.66, "RPBE-D3": -0.39, "HSE06-D3": -1.21, "ωB97M-V": -1.04}, {"member": "fluorinated bixbyite In₂O₃(111), with 3.4 bridging F per nm²", "note": "0.6 per nm²; Ti bonded to the surface's O at 1.93 Å, with 2 In–O and 3 In–F bonds of the slab opened; in r²SCAN+rVV10 its class is unchecked against measurements; in RPA+rSE its class is unchecked against measurements", "RPA+rSE": -2.23, "RPA": -1.86, "r²SCAN+rVV10": -2.18, "rev-vdW-DF2": -1.55, "RPBE-D3": -1.3, "HSE06-D3": -2.39, "ωB97M-V": -2.21}, {"member": "fluorinated monoclinic HfO₂(-111), with 18.3 F per nm²", "note": "0.8 per nm²; Cl bonded to the surface's Hf at 2.46 Å, with 1 Ti–Cl bond much stretched, with 3 Hf–F bonds of the slab opened; counted from a metastable form of the clean slab; in r²SCAN+rVV10 its class is unchecked against measurements; its own record has a doubt; in RPA+rSE its class is unchecked against measurements", "RPA+rSE": -1.23, "RPA": -0.99, "r²SCAN+rVV10": -1.04, "rev-vdW-DF2": -0.67, "RPBE-D3": -0.37, "HSE06-D3": -1.23, "ωB97M-V": -1.1}], "agreement": {"margin": 0.05, "all methods": {"on_each_member's_sign": {"agree": 8, "disagree": 0}, "on_each_pair's_order": {"agree": 21, "disagree": 1, "too_close_to_tell": 6}}, "RPA against RPA+rSE": {"on_each_member's_sign": {"agree": 8, "disagree": 0}, "on_each_pair's_order": {"agree": 27, "disagree": 0, "too_close_to_tell": 1}, "mean_difference": 0.327, "mean_absolute_difference_as_percent_of_the_mean_size": 22.0, "mean_absolute_difference_in_changes_between_members_as_percent_of_their_mean_size": 26.7}, "r²SCAN+rVV10 against RPA+rSE": {"on_each_member's_sign": {"agree": 8, "disagree": 0}, "on_each_pair's_order": {"agree": 27, "disagree": 0, "too_close_to_tell": 1}, "mean_difference": 0.09, "mean_absolute_difference_as_percent_of_the_mean_size": 6.7, "mean_absolute_difference_in_changes_between_members_as_percent_of_their_mean_size": 9.9}, "rev-vdW-DF2 against RPA+rSE": {"on_each_member's_sign": {"agree": 8, "disagree": 0}, "on_each_pair's_order": {"agree": 25, "disagree": 1, "too_close_to_tell": 2}, "mean_difference": 0.501, "mean_absolute_difference_as_percent_of_the_mean_size": 33.7, "mean_absolute_difference_in_changes_between_members_as_percent_of_their_mean_size": 36.8}, "RPBE-D3 against RPA+rSE": {"on_each_member's_sign": {"agree": 8, "disagree": 0}, "on_each_pair's_order": {"agree": 21, "disagree": 1, "too_close_to_tell": 6}, "mean_difference": 0.735, "mean_absolute_difference_as_percent_of_the_mean_size": 50.5, "mean_absolute_difference_in_changes_between_members_as_percent_of_their_mean_size": 58.9}, "HSE06-D3 against RPA+rSE": {"on_each_member's_sign": {"agree": 8, "disagree": 0}, "on_each_pair's_order": {"agree": 26, "disagree": 0, "too_close_to_tell": 2}, "mean_difference": -0.02, "mean_absolute_difference_as_percent_of_the_mean_size": 11.3, "mean_absolute_difference_in_changes_between_members_as_percent_of_their_mean_size": 23.0}, "ωB97M-V against RPA+rSE": {"on_each_member's_sign": {"agree": 8, "disagree": 0}, "on_each_pair's_order": {"agree": 27, "disagree": 0, "too_close_to_tell": 1}, "mean_difference": 0.07, "mean_absolute_difference_as_percent_of_the_mean_size": 7.2, "mean_absolute_difference_in_changes_between_members_as_percent_of_their_mean_size": 13.6}}}]}